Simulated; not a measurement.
{"material": "Im-3m Ta(110) on Pm-3m LaAlO₃(110)", "family": "metals on semiconductors and insulators", "design": {"substrate": "LaAlO3 Pm-3m", "film": "Ta", "fit": 1}, "method": "One abrupt interface between two stoichiometric slabs in vacuum, at 0 K, with the film strained to the substrate. Indices are on the axes of each space group's standard setting. Each crystal was relaxed beforehand in r²SCAN+rVV10 in VASP. The learned potential PET-MAD ranked its faces and endings, and with D3 chose the arrangement, and but for magnetic metals and some other magnets set the film's thinning and inner displacements and each slab's far face, which DFT holds as they are. r²SCAN+rVV10 in our DFT code (PAW, 480 eV, dipole correction) relaxed up to 6 Å on each side of the interface, and the same atoms of each slab alone, for up to three pairs of endings. The values are those of the pair with the highest work of separation less the cost of its two cuts, which is the potential's less what the bare slabs gain in DFT. Band edges are those of the unstrained bulk crystals in HSE06, plus any spin–orbit shift from r²SCAN in VASP, lined up by the atoms' potentials in each slab's middle, and followed to the interface along any field there.", "check_against_measurements": {"summary": "The barriers were compared with published measurements on 249 pairs, whatever face was measured and with a pair's two barriers related by its measured gap, and were 0.45 eV off for electrons and 0.53 for holes (root mean square), with the largest misses on wide gaps. Their differences between two substrates under one metal beat predicting none, though for electrons only narrowly without the gaps of over 5 eV, but those between two metals on one substrate didn't: they were 0.44 eV off against 0.38, though 70% of those measured at 0.2 eV or more had the right sign. The works were compared with those of 62 pairs, mostly from liquid drops on ceramics or glass and then raised by 28% (the median by which the solid metals' calculated surface energies exceed their liquids' measured surface tensions), and were 0.76 J/m² too high on average, most of all on nitrides, SiC and diamond, and their differences were worse than predicting none (1.04 against 0.54 J/m²). The dipole is unchecked. Where two metals' barriers were calculated to differ by 0.65 eV or more, the measured difference was typically a third of that, so a ranking of metals is the calculation's, and may not hold in real contacts. The 25 electron barriers that were calculated at 0.6 eV or less, with 1.5 eV or more for holes, were 0.5 eV too low on average. About a fifth of the library was added after this comparison: most of its magnets, ordered alloys and semimetals, every crystal of over 24 atoms, and those with Pr, Nd or a noble gas. Eleven electron barriers with those metals, seven of them Cr's, were then 0.77 eV off, or 0.43 without Cr on BN, which was 2.2 eV too low. Three more were stopped unfinished.", "properties": {"electron barrier": {"bar": "missed, with an error in a change of substrate of 0.63 eV, against a bar of 0.40 and 1.31 for predicting no change", "least_change_taken_as_resolved": "0.65 eV"}, "hole barrier": {"bar": "missed, with an error in a change of substrate of 0.80 eV, against a bar of 0.40 and 1.71 for predicting no change", "least_change_taken_as_resolved": "0.8 eV"}}, "failed": {"a barrier's change between two metals on one substrate": "an error of 0.44 eV, against a bar of 0.40 and 0.38 for predicting no change", "work of separation": "an error in a change of 1.04 J/m², against a bar of 0.45 and 0.54 for predicting no change"}}, "known_limit": "Against measurements of liquid metals on crystals with a gap, this method's works of separation did worse than predicting no change. They are those of ideal, clean faces, and can be many times the measured ones, above all on diamond, SiC and nitrides.", "warnings": ["Nothing tests how far the two crystals would react in time, or whether this interface could be grown. Other faces, endings or oxygen contents can give very different values."], "caution": "Some of these results are doubtful; see the notes after them.", "substrate": {"formula": "LaAlO3", "space_group": "Pm-3m", "lattice_lengths_A": [3.775, 3.775, 3.775], "face": "(110)", "cells_in_the_ending": 1, "outer_planes_before_relaxing": "O, LaAlO at 1.3 Å, O₂ at 2.7 Å (the cut goes through a plane of O₂, and leaves it partly filled, with O)", "on_the_relaxed_bare_face": "each element's outermost atom lies at a depth of 0.0 Å for O, 0.9 Å for La and 1.1 Å for Al", "hse06_gap_eV": 4.87, "r2scan_rvv10_gap_without_spin_orbit_coupling_eV": 4.0, "spin_orbit_coupling_included": true, "bare_ionisation_energy_eV": 7.39, "bare_electron_affinity_eV": 2.52}, "film": {"formula": "Ta", "space_group": "Im-3m", "lattice_lengths_A": [3.294, 3.294, 3.294], "face": "(110)", "cells_in_the_ending": 1, "outer_planes_before_relaxing": "Ta, Ta at 2.3 Å", "note": "The lattice lengths are the unstrained crystal's, and the bare levels the strained film's.", "bare_work_function_eV": 4.98}, "fit": "8 cells of Ta(110) on 3 of LaAlO₃(110), with [001] along [1-11], in 60.5 Å² and 145 atoms; the film is strained by −0.8% and −0.8% in the plane and +0.9% along its normal", "values": {"electron_barrier_eV": 0.46, "hole_barrier_eV": 4.41, "work_of_separation_J_per_m2": 2.22, "shortest_distance_across_A": 2.15, "interface_dipole_eV": 1.99}, "standard_errors": {}, "definitions": {"electron_barrier_eV": "The substrate's conduction edge less the Fermi level.", "hole_barrier_eV": "The Fermi level less the substrate's valence edge.", "work_of_separation_J_per_m2": "The energy to part the interface into two relaxed slabs, with the film still strained.", "shortest_distance_across_A": "The shortest distance between an atom of the substrate and one of the film.", "interface_dipole_eV": "How far joining raises the film's levels against the substrate's, from where a common vacuum level puts them."}, "search": ["the learned potential PET-MAD, with D3's dispersion, relaxed 32 placings, and has a work of separation of 2.32 J/m² for this one", "LaAlO₃ ends, before relaxing and in one cell of its face, in O, LaAlO at 1.3 Å, O₂ at 2.7 Å (the cut goes through a plane of O₂, and leaves it partly filled, with O)"], "other_endings": [], "bonding": "shortest distance across 2.15 Å (Ta–O, the film's atom first); contacts within 1.17 times their covalent radii and 0.7 Å of both atoms' shortest: Ta–O 14.9 per nm² at 2.15–2.48 Å, Ta–La 1.7 per nm² at 3.08 Å, Ta–Al 1.7 per nm² at 3.09 Å", "structure": {"cell_A": [[3.775, 5.338, 0.0], [-7.55, 5.338, 0.0], [0.0, 0.0, 43.2]], "symbols": "O La Al O O O La Al O O O La Al O O O La Al O O O La Al O O O La Al O O O La Al O O O La Al O O O La Al O O O La Al O O O La Al O O O La Al O O O La Al O O O La Al O O O La Al O O O La Al O O O La Al O O O La Al O O O La Al O O O La Al O O O La Al O O Ta Ta Ta Ta Ta Ta Ta Ta Ta Ta Ta Ta Ta Ta Ta Ta Ta Ta Ta Ta Ta Ta Ta Ta Ta Ta Ta Ta Ta Ta Ta Ta Ta Ta Ta Ta Ta Ta Ta Ta", "substrate_atoms": 105, "positions_from_the_learned_potential_A": [[-5.66, 4.32, 7.04], [-3.77, 10.61, 8.0], [-1.89, 8.16, 8.11], [-3.77, 7.87, 7.94], [-1.89, 6.62, 9.24], [-1.89, 9.23, 9.56], [-3.78, 7.99, 10.75], [-5.66, 5.34, 10.72], [0.0, 0.02, 10.72], [-5.66, 4.06, 12.13], [-1.89, 6.72, 12.01], [-3.77, 5.34, 13.4], [-1.89, 8.01, 13.4], [-3.77, 8.01, 13.4], [-1.89, 6.67, 14.73], [-5.66, 4.0, 14.73], [-3.77, 8.01, 16.07], [-1.89, 5.34, 16.07], [-3.77, 5.34, 16.07], [-1.89, 9.34, 17.4], [-1.89, 6.67, 17.4], [-3.77, 5.34, 18.73], [-1.89, 8.01, 18.73], [-3.77, 8.01, 18.73], [-1.88, 6.69, 20.12], [-1.9, 9.34, 20.08], [-3.78, 8.01, 21.35], [-1.9, 5.32, 21.4], [-3.79, 5.31, 21.38], [-1.94, 9.29, 22.72], [-1.99, 6.61, 22.83], [-3.78, 5.26, 23.97], [-1.87, 7.97, 24.06], [-3.76, 8.04, 24.35], [-5.54, 3.97, 25.37], [1.89, 4.32, 7.04], [0.0, 5.28, 8.0], [1.89, 2.82, 8.11], [0.0, 2.53, 7.94], [-5.66, 6.62, 9.24], [1.89, 3.9, 9.56], [-0.0, 2.65, 10.75], [1.89, 5.34, 10.72], [0.0, 5.36, 10.72], [1.89, 4.06, 12.13], [-5.66, 6.72, 12.01], [0.0, 0.0, 13.4], [1.89, 2.67, 13.4], [0.0, 2.67, 13.4], [-5.66, 6.67, 14.73], [1.89, 4.0, 14.73], [0.0, 2.67, 16.07], [-5.66, 5.34, 16.07], [0.0, 0.0, 16.07], [1.89, 4.0, 17.4], [-5.66, 6.67, 17.4], [0.0, 0.0, 18.73], [-5.66, 8.01, 18.73], [0.0, 2.67, 18.73], [-5.65, 6.7, 20.12], [1.89, 4.01, 20.11], [0.0, 2.68, 21.39], [-5.66, 5.33, 21.39], [0.01, 0.04, 21.42], [1.98, 3.96, 22.78], [-5.59, 6.63, 22.86], [-7.5, 5.35, 24.02], [-5.64, 8.0, 24.14], [0.02, 2.68, 24.0], [1.8, 4.3, 25.53], [-1.89, 4.32, 7.04], [-3.77, 5.28, 8.0], [-1.89, 2.82, 8.11], [0.0, 7.87, 7.94], [1.89, 6.62, 9.24], [-1.89, 3.9, 9.56], [-0.0, 7.99, 10.75], [-1.89, 5.34, 10.72], [-3.77, 5.36, 10.72], [-1.89, 4.06, 12.13], [-1.89, 1.38, 12.01], [0.0, 5.34, 13.4], [-1.89, 2.67, 13.4], [-3.77, 2.67, 13.4], [-1.89, 1.33, 14.73], [-1.89, 4.0, 14.73], [-0.0, 8.01, 16.07], [1.89, 5.34, 16.07], [0.0, 5.34, 16.07], [-1.89, 4.0, 17.4], [-1.89, 1.33, 17.4], [0.0, 5.34, 18.73], [-1.89, 2.67, 18.73], [-0.0, 8.01, 18.73], [-1.9, 1.36, 20.14], [-1.87, 4.01, 20.07], [-0.0, 8.0, 21.35], [1.9, 5.33, 21.44], [0.0, 5.34, 21.47], [-1.91, 3.95, 22.69], [1.92, 6.58, 22.88], [-0.05, 5.26, 24.05], [-1.92, 2.65, 24.06], [-0.02, 7.9, 23.97], [-2.01, 4.03, 25.31], [0.38, 5.41, 36.16], [1.32, 6.75, 33.94], [0.38, 5.42, 31.56], [1.32, 6.76, 29.27], [0.45, 5.49, 27.1], [-3.39, 8.08, 36.16], [-2.45, 9.42, 33.94], [-3.39, 8.09, 31.56], [-2.45, 9.41, 29.14], [-3.4, 8.0, 26.58], [-0.56, 8.08, 36.16], [-3.39, 4.08, 33.94], [-0.56, 8.09, 31.56], [-3.43, 4.1, 29.15], [-0.61, 8.06, 26.83], [-1.51, 2.74, 36.16], [-0.56, 4.08, 33.94], [-1.51, 2.75, 31.56], [-0.58, 4.09, 29.23], [-1.5, 2.75, 26.97], [3.21, 5.41, 36.16], [0.38, 1.41, 33.94], [3.21, 5.42, 31.56], [0.4, 1.4, 29.24], [3.13, 5.41, 27.01], [-5.28, 5.41, 36.16], [-4.34, 6.75, 33.94], [-5.28, 5.42, 31.56], [-4.33, 6.76, 29.16], [-5.33, 5.44, 26.87], [-2.45, 5.41, 36.16], [-1.51, 6.75, 33.94], [-2.45, 5.42, 31.56], [-1.51, 6.78, 29.2], [-2.34, 5.48, 26.88], [1.32, 2.74, 36.16], [2.27, 4.08, 33.94], [1.32, 2.75, 31.56], [2.28, 4.06, 29.22], [1.28, 2.73, 26.94]], "relaxed_positions_A": [[-5.66, 4.32, 7.04], [-3.77, 10.61, 8.0], [-1.89, 8.16, 8.11], [-3.77, 7.87, 7.94], [-1.89, 6.62, 9.24], [-1.89, 9.23, 9.56], [-3.78, 7.99, 10.75], [-5.66, 5.34, 10.72], [0.0, 0.02, 10.72], [-5.66, 4.06, 12.13], [-1.89, 6.72, 12.01], [-3.77, 5.34, 13.4], [-1.89, 8.01, 13.4], [-3.77, 8.01, 13.4], [-1.89, 6.67, 14.73], [-5.66, 4.0, 14.73], [-3.77, 8.01, 16.07], [-1.89, 5.34, 16.07], [-3.77, 5.34, 16.07], [-1.89, 9.34, 17.4], [-1.89, 6.67, 17.4], [-3.77, 5.34, 18.73], [-1.89, 8.01, 18.73], [-3.77, 8.01, 18.73], [-1.88, 6.69, 20.1], [-1.9, 9.35, 20.05], [-3.79, 8.01, 21.39], [-1.9, 5.32, 21.4], [-3.79, 5.32, 21.34], [-1.94, 9.31, 22.71], [-2.0, 6.62, 22.82], [-3.79, 5.3, 24.04], [-1.88, 8.01, 24.04], [-3.75, 8.05, 24.3], [-5.49, 3.93, 25.41], [1.89, 4.32, 7.04], [0.0, 5.28, 8.0], [1.89, 2.82, 8.11], [0.0, 2.53, 7.94], [-5.66, 6.62, 9.24], [1.89, 3.9, 9.56], [-0.0, 2.65, 10.75], [1.89, 5.34, 10.72], [0.0, 5.36, 10.72], [1.89, 4.06, 12.13], [-5.66, 6.72, 12.01], [0.0, 0.0, 13.4], [1.89, 2.67, 13.4], [0.0, 2.67, 13.4], [-5.66, 6.67, 14.73], [1.89, 4.0, 14.73], [0.0, 2.67, 16.07], [-5.66, 5.34, 16.07], [0.0, 0.0, 16.07], [1.89, 4.0, 17.4], [-5.66, 6.67, 17.4], [0.0, 0.0, 18.73], [-5.66, 8.01, 18.73], [0.0, 2.67, 18.73], [-5.65, 6.7, 20.09], [1.88, 4.03, 20.07], [0.01, 2.67, 21.42], [-5.66, 5.33, 21.39], [0.01, 0.04, 21.37], [1.98, 3.95, 22.73], [-5.6, 6.64, 22.82], [-7.5, 5.37, 24.08], [-5.64, 8.05, 24.12], [0.01, 2.72, 23.96], [1.83, 4.22, 25.51], [-1.89, 4.32, 7.04], [-3.77, 5.28, 8.0], [-1.89, 2.82, 8.11], [0.0, 7.87, 7.94], [1.89, 6.62, 9.24], [-1.89, 3.9, 9.56], [-0.0, 7.99, 10.75], [-1.89, 5.34, 10.72], [-3.77, 5.36, 10.72], [-1.89, 4.06, 12.13], [-1.89, 1.38, 12.01], [0.0, 5.34, 13.4], [-1.89, 2.67, 13.4], [-3.77, 2.67, 13.4], [-1.89, 1.33, 14.73], [-1.89, 4.0, 14.73], [0.0, 8.01, 16.07], [1.89, 5.34, 16.07], [0.0, 5.34, 16.07], [-1.89, 4.0, 17.4], [-1.89, 1.33, 17.4], [0.0, 5.34, 18.73], [-1.89, 2.67, 18.73], [0.0, 8.01, 18.73], [-1.9, 1.37, 20.12], [-1.87, 4.03, 20.03], [-0.0, 7.99, 21.38], [1.9, 5.34, 21.44], [0.0, 5.35, 21.44], [-1.92, 3.95, 22.66], [1.93, 6.58, 22.86], [-0.03, 5.29, 24.1], [-1.92, 2.7, 24.01], [-0.02, 7.9, 23.91], [-2.05, 4.02, 25.31], [0.38, 5.4, 36.2], [1.32, 6.73, 33.98], [0.37, 5.4, 31.6], [1.31, 6.75, 29.31], [0.45, 5.44, 27.14], [-3.4, 8.07, 36.2], [-2.46, 9.4, 33.98], [-3.4, 8.07, 31.6], [-2.44, 9.39, 29.24], [-3.39, 8.0, 26.73], [-0.57, 8.07, 36.2], [-3.4, 4.06, 33.98], [-0.57, 8.07, 31.6], [-3.41, 4.08, 29.24], [-0.6, 8.02, 26.89], [-1.51, 2.73, 36.2], [-0.57, 4.06, 33.98], [-1.51, 2.73, 31.6], [-0.59, 4.07, 29.31], [-1.52, 2.74, 26.99], [3.21, 5.4, 36.2], [0.37, 1.39, 33.98], [3.21, 5.4, 31.6], [0.39, 1.38, 29.3], [3.13, 5.4, 27.06], [-5.29, 5.4, 36.2], [-4.34, 6.73, 33.98], [-5.29, 5.4, 31.6], [-4.33, 6.74, 29.22], [-5.37, 5.43, 26.94], [-2.46, 5.4, 36.2], [-1.51, 6.73, 33.98], [-2.46, 5.4, 31.6], [-1.52, 6.76, 29.29], [-2.31, 5.46, 26.93], [1.32, 2.73, 36.2], [2.26, 4.06, 33.98], [1.32, 2.73, 31.6], [2.28, 4.04, 29.29], [1.26, 2.69, 26.97]], "largest_force_eV_per_A": 0.045}, "notes_on_the_results": {"warnings": ["LaAlO₃'s bare levels, and so the dipole, are those of its partly filled plane, and may be far from a real surface's. So may the line-up, where the crystals hardly bond."]}, "run_times": ["structure search with the learned potential PET-MAD and D3 (145 atoms): 413 s on 16 vCPUs (AMD EPYC).", "r²SCAN+rVV10 potentials and edges of a bulk crystal in our DFT code (5 atoms): 4 s on 16 vCPUs (AMD EPYC).", "HSE06 band edges of a bulk crystal in our DFT code (5 atoms): 5 s on 16 vCPUs (AMD EPYC).", "r²SCAN+rVV10 relaxation of a slab in our DFT code, 3 runs (40 to 145 atoms): 79 to 661 s each on 16 vCPUs (AMD EPYC).", "r²SCAN+rVV10 single point of a slab in our DFT code, 3 runs (40 to 145 atoms): 43 to 285 s each on 16 vCPUs (AMD EPYC)."]}